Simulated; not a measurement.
{"property": "local vibrational modes of a defect", "host": "diamond", "formula": "C", "defect": "N on a site of C paired with O on a site of C", "symbol": "N_C–O_C", "charge": "0", "space_group_of_the_host": "Fd-3m", "series": ["Local modes of N on a site of C paired with another defect, in diamond", "Local modes of N_C–O_C in diamond, by charge", "Local modes of N_C–O_C(0) across hosts"], "method": "Every value is calculated by DFT, and not measured, in the plane-wave PAW program VASP 6.6.1, and is in the meta-GGA r²SCAN unless it's under another method's name. The cell has 96 sites, on the lattice of r²SCAN in our DFT code, with one mean-value k-point, a cutoff of 500 eV and the PAW files C_GW_new, N_GW_new and O_GW_new. Each run began with a rough one in PBEsol. The form and spin that it starts from were the lowest at this charge in HSE06, in a search of many sites, shapes and spins in our DFT code, on an earlier build, in which this charge is stable for some Fermi levels. That leaves out states whose carrier spreads into the host's bands. Such a search misses a lower form in about 4% of cases. r²SCAN relaxed that start, and moved each light atom (O#1 and N#2) by ±0.02 Å along three axes. The other force constants began as the perfect supercell's in r²SCAN, with guessed springs for new bonds. Those that a local mode needs were then calculated, by further moves along it, until at least 95% of it lay along calculated moves. That analysis is by our own code. To compare methods, the screened hybrid HSE06 and the GGAs PBEsol and RPBE were each set to relax the defect in that cell, and to move one light atom there along its stiffest axis. All keep that one lattice. Each method's own would change its values. There is no dispersion term, spin–orbit coupling, temperature or zero-point expansion of the lattice.", "lab_check": "For modes of heavier atoms, r²SCAN passed a check against 45 measured lines in semiconductors, with none in an oxide. It found no mode for one. Its harmonic values of the rest were 2.0% off on average and 9% at worst, and its changes between defects in one host were 8% off, with the right sign in 269 of the 270 that were over 3%. HSE06 was about 2% off, and PBEsol and RPBE 3 to 4% too low. Over both H and heavier atoms, 45 isotope shifts were 4.6% off. Most of the measured lines were read in abstracts, reviews and tables, and no mode in a gap of the host's bands was among them.", "known_error": "In 95 defects in oxides, nitrides and other crystals with wide gaps, a cell of about twice this size changed local modes by 0.5% on average and 2.6% at most, but for one that relaxed otherwise. A 2×2×2 k-mesh changed those of about 120 defects by 0.2% on average and 3% at most. Harder PAW files at 950 eV changed 115 defects' modes by 0.5% on average and 7% at most. Moving every atom changed three defects' by at most 0.2%. A mode near a band's edge can count as local in one cell and not in another, and one can be missed if it's weakly localised, above all in a gap, or if it lies mostly on a displaced neighbour. Under 1,000 cm⁻¹ HSE06's values, which come from its forces, are now and then rough. ", "definitions": "A local mode here lies outside the perfect crystal's phonon bands (over 1% above their top, or in a gap and 2.5% clear of them), and has at least 30% of its kinetic energy on the light atoms and their neighbours. The defect's other atoms may have modes of their own, which are given apart, and only where they were calculated and lie over 2% above the bands. The point group is that of the atoms within about 3 Å of the defect, to 0.05 Å. Modes that it makes degenerate are given as one, at their mean, since the cell's shape and its k-points can split them, and can lower the point group too. Wavenumbers are harmonic unless they're called anharmonic, and are for each element's commonest isotope. Whether a mode shows in infrared absorption or Raman scattering isn't calculated. A light atom's force constants and own wavenumbers are with every other atom held, along its three principal axes, and aren't lines of a spectrum. Its quartiles are those of the wavenumbers among which its kinetic energy along that axis is shared once all atoms move. Inside the host's bands these are rough, since they rest mostly on the perfect crystal's force constants, and are no sharp lines. A small v is a vacancy.", "structure_in_r²SCAN": {"shape": "One O lies 0.39 Å from a 4-fold site of C, with 2 C at 1.40 Å. One N lies on a 4-fold site of C, with 3 C at 1.45 to 1.46 Å. Those two atoms are 2.14 Å apart.", "point_group": "Cs", "atoms_Å": {"O#1": "0.000 0.000 0.000", "N#2": "-1.446 -1.120 -1.112", "C#3": "0.632 0.831 -0.934", "C#4": "0.631 -0.936 0.833", "C#5": "-2.184 -1.860 -0.113", "C#6": "-2.183 -0.119 -1.854", "C#7": "-0.437 -1.860 -1.854", "C#8": "-1.421 0.984 0.987"}, "largest_force_left_eV/Å": 0.008}, "electrons_in_r²SCAN": {"net_spin_μB": 1, "moments_in_the_atoms'_spheres_μB": {"O#1": 0.1, "C#8": 0.5}, "least_gap_within_one_spin_at_the_k_point_eV": 3.4, "energies_of_other_net_spins_above_it_unrelaxed_eV": {"3 μB": 4.78}}, "top_of_the_host's_phonon_bands_in_r²SCAN": "1349 cm⁻¹, from the force constants of a perfect cell of 216 sites.", "local_modes": "In r²SCAN none was found about O#1 and N#2, whose motion is shared among the host's own modes, or only weakly localised.", "light_atoms_in_r²SCAN": [{"atom": "O#1", "neighbours_Å": {"C#3": 1.401, "C#4": 1.403}, "angle_between_them_°": 126, "principal_axes": [{"axis": "-0.02 -0.71 0.71", "force_constant_eV/Å²": 43.4, "own_wavenumber_cm⁻¹": 858, "quartiles_cm⁻¹": [450, 810, 1120]}, {"axis": "1.00 0.00 0.03", "force_constant_eV/Å²": 33.5, "own_wavenumber_cm⁻¹": 755, "quartiles_cm⁻¹": [480, 640, 950]}, {"axis": "-0.02 0.71 0.71", "force_constant_eV/Å²": 16.5, "own_wavenumber_cm⁻¹": 530, "quartiles_cm⁻¹": [380, 380, 570]}]}, {"atom": "N#2", "neighbours_Å": {"C#5": 1.445, "C#6": 1.448, "C#7": 1.455}, "principal_axes": [{"axis": "0.36 0.52 -0.78", "force_constant_eV/Å²": 50.8, "own_wavenumber_cm⁻¹": 993, "quartiles_cm⁻¹": [660, 1000, 1240]}, {"axis": "0.81 -0.59 -0.02", "force_constant_eV/Å²": 50.2, "own_wavenumber_cm⁻¹": 988, "quartiles_cm⁻¹": [690, 1010, 1230]}, {"axis": "-0.46 -0.62 -0.63", "force_constant_eV/Å²": 30.0, "own_wavenumber_cm⁻¹": 764, "quartiles_cm⁻¹": [520, 740, 880]}]}], "own_wavenumber_of_N#2_along_its_stiffest_axis": {"by_method_cm⁻¹": {"r²SCAN": 993, "HSE06": 1014, "PBEsol": 987, "RPBE": 987}, "methods'_range_as_%_of_their_mean": 2.7}, "bonds_by_method_Å": {"mean from O#1 to C#3 and C#4": {"r²SCAN": 1.402, "HSE06": 1.395, "PBEsol": 1.407, "RPBE": 1.411}, "mean from N#2 to C#5, C#6 and C#7": {"r²SCAN": 1.449, "HSE06": 1.448, "PBEsol": 1.448, "RPBE": 1.451}}, "host_crystal": {"primitive_cell_Å": ["0.0000 1.7799 -1.7799", "-1.7799 -1.7799 0.0000", "0.0000 1.7799 1.7799"], "supercell_matrices": {"96 sites": [[2, 4, 4], [0, 4, 1], [-2, 0, 3]]}}, "run_times": ["r²SCAN relaxation, force constants and local modes, in VASP, in the small cell (96 atoms): 2,223 s on 16 vCPUs (Intel Xeon).", "HSE06 relaxation and displacements, in VASP, in the small cell (96 atoms): 669 s on 32 vCPUs (Intel Xeon).", "PBEsol relaxation and displacements, in VASP, in the small cell (96 atoms): 544 s on 16 vCPUs (AMD EPYC).", "RPBE relaxation and displacements, in VASP, in the small cell (96 atoms): 248 s on 16 vCPUs (Intel Xeon).", "r²SCAN single point at another spin, in VASP, in the small cell (96 atoms): 159 s on 16 vCPUs (AMD EPYC)."]}